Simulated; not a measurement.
{"material": "amorphous Al₅₃Si₃₅Sr₁₂ oxynitride with 15% N", "family": "silicate, aluminate and oxynitride glasses", "design": {"Al": 53, "Mg": 0, "Sr": 12, "La": 0, "Y": 0, "Sc": 0, "Ta": 0, "Ti": 0, "nitrogen": 15}, "nominal_atomic_percent": {"Al": 21.18, "Si": 13.99, "Sr": 4.8, "O": 51.03, "N": 9.01}, "method": "One small cell of this glass, which a learned potential quenched from the melt. r²SCAN in the DFT code relaxed the atoms without spin, in a cell whose volume the potential had set, and HSE06 was run on the result. A gap lies between a cell's highest filled and lowest empty levels at Γ, so tail and defect states count. The formation energy is from the elements' crystals and O₂ and N₂ molecules, with no correction. The quench is many orders of magnitude faster than any real melt's, and the glass has no hydrogen or pores, so a deposited film may be denser or lighter. This composition may crystallise, unmix or lose nitrogen when it is really melted.", "check_against_measurements": "None of these values has been checked against measurements.", "atoms_in_the_cell": {"Al": 17, "N": 7, "O": 41, "Si": 11, "Sr": 4}, "shows_crystalline_order": false, "formation_energy_ev_per_atom": -2.827, "r2scan_gap_ev": 3.576, "hse06_gap_ev": 4.474, "relaxation": {"converged": true, "steps": 7, "energy_change_ev": -0.083, "largest_force_left_ev_per_angstrom": 0.057}, "structure_from_the_learned_potential": {"cubic_cell_side_angstrom": 10.113, "positions_angstrom": {"Al": [[6.346, 5.477, 4.424], [2.162, 8.151, 9.054], [1.214, 1.026, 6.209], [9.681, 8.568, 7.319], [0.776, 4.281, 6.107], [2.881, 2.109, 1.673], [6.489, 5.445, 0.001], [9.381, 2.261, 1.597], [5.336, 0.886, 3.631], [2.257, 1.138, 8.892], [5.019, 7.937, 8.936], [2.94, 9.782, 3.659], [1.225, 5.899, 0.983], [0.506, 1.794, 3.733], [0.623, 9.033, 0.914], [4.411, 0.404, 6.683], [8.072, 0.895, 6.983]], "N": [[9.563, 2.935, 9.97], [8.85, 9.018, 1.201], [4.742, 5.681, 3.624], [6.153, 7.309, 5.034], [3.087, 7.556, 5.229], [2.855, 6.251, 1.735], [1.888, 8.909, 2.276]], "O": [[0.039, 5.748, 2.285], [3.686, 8.318, 0.173], [7.797, 2.347, 6.099], [5.707, 6.278, 8.742], [4.265, 8.308, 2.98], [1.471, 0.38, 4.538], [8.756, 8.185, 8.711], [1.458, 4.741, 9.781], [0.852, 2.604, 5.41], [4.335, 0.066, 4.908], [1.219, 7.866, 7.304], [6.267, 4.429, 5.876], [10.111, 5.209, 4.838], [7.045, 3.966, 9.241], [7.821, 5.229, 3.557], [7.882, 6.435, 0.352], [6.58, 0.096, 2.636], [5.139, 4.964, 0.96], [3.308, 3.669, 2.248], [2.175, 5.299, 6.636], [5.162, 2.063, 6.792], [8.296, 8.713, 3.872], [9.183, 0.891, 2.934], [4.826, 9.456, 8.024], [5.886, 2.386, 4.248], [6.427, 8.537, 9.99], [8.768, 7.681, 6.068], [7.619, 1.373, 8.624], [2.657, 0.655, 7.178], [3.361, 1.808, 10.082], [1.173, 1.848, 2.04], [9.576, 3.28, 3.086], [9.816, 0.227, 6.894], [1.429, 9.794, 9.502], [0.996, 7.435, 0.091], [3.345, 7.122, 8.108], [7.18, 9.738, 6.123], [1.529, 2.612, 8.241], [7.6, 2.088, 1.027], [3.851, 0.926, 2.604], [9.929, 4.375, 7.617]], "Si": [[7.934, 2.635, 9.626], [0.515, 3.697, 8.95], [9.365, 4.857, 3.41], [3.168, 7.904, 1.735], [4.516, 7.236, 4.331], [7.983, 8.043, 0.036], [4.042, 5.104, 2.194], [8.154, 9.759, 2.603], [2.525, 6.913, 6.66], [7.455, 8.377, 5.272], [6.261, 2.779, 5.773]], "Sr": [[7.81, 5.68, 7.384], [5.631, 0.638, 0.197], [0.541, 7.61, 4.094], [3.799, 4.399, 8.644]]}}, "structure_relaxed_by_dft": {"cubic_cell_side_angstrom": 10.113, "positions_angstrom": {"Al": [[6.354, 5.485, 4.401], [2.159, 8.15, 9.057], [1.23, 1.034, 6.214], [9.665, 8.572, 7.322], [0.772, 4.29, 6.108], [2.876, 2.1, 1.666], [6.506, 5.443, 0.034], [9.355, 2.261, 1.601], [5.331, 0.89, 3.62], [2.275, 1.137, 8.881], [5.039, 7.949, 8.951], [2.951, 9.76, 3.659], [1.233, 5.882, 0.975], [0.507, 1.789, 3.732], [0.614, 9.03, 0.917], [4.448, 0.398, 6.674], [8.064, 0.917, 6.975]], "N": [[9.563, 2.952, 9.988], [8.85, 9.031, 1.218], [4.735, 5.673, 3.622], [6.136, 7.315, 5.048], [3.065, 7.562, 5.217], [2.879, 6.232, 1.691], [1.875, 8.878, 2.282]], "O": [[0.065, 5.753, 2.295], [3.685, 8.331, 0.172], [7.819, 2.36, 6.068], [5.701, 6.277, 8.774], [4.238, 8.291, 2.985], [1.477, 0.381, 4.538], [8.753, 8.225, 8.724], [1.465, 4.724, 9.765], [0.856, 2.609, 5.412], [4.343, 0.067, 4.9], [1.202, 7.873, 7.294], [6.272, 4.425, 5.847], [0.0, 5.209, 4.834], [7.059, 3.976, 9.249], [7.838, 5.269, 3.534], [7.902, 6.444, 0.342], [6.569, 0.067, 2.633], [5.166, 4.922, 0.985], [3.298, 3.651, 2.254], [2.158, 5.316, 6.632], [5.225, 2.025, 6.759], [8.294, 8.732, 3.905], [9.164, 0.899, 2.958], [4.837, 9.457, 8.027], [5.904, 2.388, 4.213], [6.436, 8.544, 10.0], [8.738, 7.665, 6.091], [7.629, 1.392, 8.623], [2.678, 0.649, 7.172], [3.358, 1.808, 10.078], [1.164, 1.818, 2.028], [9.584, 3.288, 3.082], [9.812, 0.226, 6.875], [1.438, 9.791, 9.501], [0.992, 7.428, 0.092], [3.329, 7.128, 8.104], [7.16, 9.745, 6.146], [1.499, 2.586, 8.225], [7.589, 2.094, 1.031], [3.848, 0.91, 2.588], [9.916, 4.37, 7.615]], "Si": [[7.934, 2.641, 9.636], [0.508, 3.686, 8.939], [9.375, 4.863, 3.406], [3.166, 7.891, 1.725], [4.504, 7.226, 4.325], [7.985, 8.051, 0.046], [4.045, 5.079, 2.195], [8.144, 9.76, 2.627], [2.508, 6.928, 6.655], [7.437, 8.383, 5.3], [6.282, 2.779, 5.73]], "Sr": [[7.773, 5.646, 7.386], [5.646, 0.639, 0.219], [0.512, 7.609, 4.096], [3.798, 4.5, 8.711]]}}, "run_times": ["a learned potential's quench at 7 K/ps in LAMMPS, 4 melts to a run, 4 runs (398 to 403 atoms): 3,564 to 5,269 s each on 4 vCPUs (AMD EPYC).", "a learned potential's quench of 6 small cells in LAMMPS (80 atoms): 328 s on 4 vCPUs (AMD EPYC).", "r²SCAN relaxation, 6 runs (80 to 83 atoms): 23 to 142 s each on 16 vCPUs (AMD EPYC, Intel Xeon).", "r²SCAN single point, 6 runs (80 to 83 atoms): 6 to 9 s each on 16 vCPUs (AMD EPYC, Intel Xeon).", "HSE06 single point, 6 runs (80 to 83 atoms): 17 to 43 s each on 16 vCPUs (AMD EPYC, Intel Xeon)."]}